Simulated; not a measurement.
{"formula": "Fr3PaSe8", "space_group": "I-42m", "property": "orbital make-up of the electronic states", "method": {"name": "r²SCAN+rVV10, with Löwdin's projections of the states", "program": "our DFT code", "known_error": "In our tests on 61 crystals, our DFT code and VASP agreed within 0.05 eV on a centre and 1 point on a share nine times in ten, but another choice of orbitals often changes a share by 10 to 60% of itself, and typically moves a centre by 0.1 eV, or by 0.3 for an early metal's d and 0.7 for a metal's p."}, "notes": ["Our DFT code projects the states on free atoms' orbitals, made orthogonal by Löwdin's method, and our own script averages over energy, so counts and shares are approximate.", "A shell's centre is the mean energy of the middle 80% of its filled states, over all its element's atoms, and its marks are the means around their 10% and 90% points. Its count includes its share of the bonds, so a formally empty shell has one too.", "Energies are from the valence-band top, and states are counted down to −12 eV, or −17 for Pa 6d and Se 4p. A shell may have gaps between its marks, so its centre is a mean and needn't be a level. Weight in a distant band can pull a mark far out, and the centre too.", "In reality the 5f states of Pa are much changed by spin–orbit coupling and by correlation, which are left out, so their figures are only a rough guide.", "The shares of the highest filled and the lowest empty state are means over any states that are degenerate with them. Those within 0.3 eV can differ, since a flatter band nearby can outweigh that state.", "The rest of the states lies in shells that aren't named, such as most elements' outer s, or in no orbital, as between the atoms. Most metals' empty p shells aren't projected on, so their neighbours' counts and shares take in part of that weight.", "The d shell of Pa is wide enough to take in part of the neighbours' states, so its weight in the filled states can be too high.", "These states are calculated without spin–orbit coupling, which would split Se 4p.", "The remaining notes are on the crystal's structure and ground state.", "Nearly all the compounds of Fr from which the hull is built are copies of like elements' compounds, so a missing competing phase is likelier than usual.", "Few compounds of Pa have been made, so a missing competing phase is likelier than usual.", "The gap in r²SCAN+rVV10 is typically 20 to 30% too narrow, by our tests.", "With spin–orbit coupling a gap in r²SCAN+rVV10 is usually too narrow, so it needn't be nearer the real one than the gap without."], "values": {"filled_shells": {"Pa 6d": {"electrons_per_atom": 2.8, "centre_eV": null, "lower_mark_eV": null, "upper_mark_eV": -1.3}, "Pa 5f": {"electrons_per_atom": 1.7, "centre_eV": -1.33, "lower_mark_eV": -3.7, "upper_mark_eV": -0.5}, "Se 4p": {"electrons_per_atom": 4.4, "centre_eV": -2.34, "lower_mark_eV": -4.8, "upper_mark_eV": -0.5}}, "shares_within_0.3_eV_of_the_valence_band_top_percent": {"Se 4p": 95, "Pa 5f": 1, "Pa 6d": 1, "the rest": 3}, "shares_within_0.3_eV_of_the_conduction_band_bottom_percent": {"Pa 5f": 79, "Se 4p": 16, "Pa 6d": 1, "the rest": 3}, "shares_of_the_highest_filled_state_percent": {"Se 4p": 96, "Pa 5f": 2, "the rest": 2}, "shares_of_the_lowest_empty_state_percent": {"Pa 5f": 83, "Se 4p": 10, "the rest": 7}}, "structure": {"cell": {"a": 9.305, "c": 10.203}, "sites": [["Fr", "2a", 0, 0, 0], ["Fr", "4d", 0, 0.5, 0.25], ["Pa", "2b", 0, 0, 0.5], ["Se", "8i", 0.1377, 0.1377, 0.2887], ["Se", "8i", 0.2182, 0.2182, 0.4966]], "relaxed_in": "r²SCAN+rVV10", "starting_structure": "a guess, made by putting other elements into another crystal's structure, with its cell estimated from like compounds, by learned potentials and a fit to DFT's volumes"}, "ground_state": {"method": "r²SCAN+rVV10", "program": "our DFT code", "energy_above_hull_meV_per_atom": 0, "magnetic_order": "none"}, "notes_on_the_results": {"notes": ["Part of Pa 6d lies far down, among the s bands, which pull its lower mark down to −12.9 eV, and can pull its centre too, which comes out at −4.27 eV, so neither is given as a value."]}, "run_times": {"this_property": ["Our DFT code, r²SCAN+rVV10 single point with density of states (12 atoms, 4×4×4 k-mesh, 9×9×9 k-mesh for the density of states): 1.7 min on 16 vCPUs (Intel Xeon)."]}}